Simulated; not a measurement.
{"material": "I-4 Ni₃P(100) on Pca2₁ PtGeSe(010)", "family": "metals on semiconductors and insulators", "design": {"substrate": "PtGeSe", "film": "Ni3P", "fit": 1}, "method": "One abrupt interface between two stoichiometric slabs in vacuum, at 0 K, with the film strained to the substrate. Indices are on the axes of each space group's standard setting. Each crystal was relaxed beforehand in r²SCAN+rVV10 in VASP. The learned potential PET-MAD ranked its faces and endings, and with D3 chose the arrangement, and but for magnetic metals and some other magnets set the film's thinning and inner displacements and each slab's far face, which DFT holds as they are. r²SCAN+rVV10 in our DFT code (PAW, 480 eV, dipole correction) relaxed up to 6 Å on each side of the interface, and the same atoms of each slab alone, for up to three pairs of endings. The values are those of the pair with the highest work of separation less the cost of its two cuts, which is the potential's less what the bare slabs gain in DFT. Band edges are those of the unstrained bulk crystals in HSE06, plus any spin–orbit shift from r²SCAN in VASP, lined up by the atoms' potentials in each slab's middle, and followed to the interface along any field there.", "check_against_measurements": {"summary": "The barriers were compared with published measurements on 249 pairs, whatever face was measured and with a pair's two barriers related by its measured gap, and were 0.45 eV off for electrons and 0.53 for holes (root mean square), with the largest misses on wide gaps. Their differences between two substrates under one metal beat predicting none, though for electrons only narrowly without the gaps of over 5 eV, but those between two metals on one substrate didn't: they were 0.44 eV off against 0.38, though 70% of those measured at 0.2 eV or more had the right sign. The works were compared with those of 62 pairs, mostly from liquid drops on ceramics or glass and then raised by 28% (the median by which the solid metals' calculated surface energies exceed their liquids' measured surface tensions), and were 0.76 J/m² too high on average, most of all on nitrides, SiC and diamond, and their differences were worse than predicting none (1.04 against 0.54 J/m²). The dipole is unchecked. Where two metals' barriers were calculated to differ by 0.65 eV or more, the measured difference was typically a third of that, so a ranking of metals is the calculation's, and may not hold in real contacts. The 25 electron barriers that were calculated at 0.6 eV or less, with 1.5 eV or more for holes, were 0.5 eV too low on average. About a fifth of the library was added after this comparison: most of its magnets, ordered alloys and semimetals, every crystal of over 24 atoms, and those with Pr, Nd or a noble gas. Eleven electron barriers with those metals, seven of them Cr's, were then 0.77 eV off, or 0.43 without Cr on BN, which was 2.2 eV too low. Three more were stopped unfinished.", "properties": {"electron barrier": {"bar": "missed, with an error in a change of substrate of 0.63 eV, against a bar of 0.40 and 1.31 for predicting no change", "least_change_taken_as_resolved": "0.65 eV"}, "hole barrier": {"bar": "missed, with an error in a change of substrate of 0.80 eV, against a bar of 0.40 and 1.71 for predicting no change", "least_change_taken_as_resolved": "0.8 eV"}}, "failed": {"a barrier's change between two metals on one substrate": "an error of 0.44 eV, against a bar of 0.40 and 0.38 for predicting no change", "work of separation": "an error in a change of 1.04 J/m², against a bar of 0.45 and 0.54 for predicting no change"}}, "known_limit": "Against measurements of liquid metals on crystals with a gap, this method's works of separation did worse than predicting no change. They are those of ideal, clean faces, and can be many times the measured ones, above all on diamond, SiC and nitrides.", "warnings": ["Nothing tests how far the two crystals would react in time, or whether this interface could be grown. Other faces, endings or oxygen contents can give very different values."], "substrate": {"formula": "PtGeSe", "space_group": "Pca2_1", "lattice_lengths_A": [6.037, 6.093, 6.01], "face": "(010)", "cells_in_the_ending": 1, "outer_planes_before_relaxing": "Se₂, Pt₂ at 0.8 Å, Ge₂ at 1.5 Å, Ge₂ at 3.0 Å", "on_the_relaxed_bare_face": "each element's outermost atom lies at a depth of 0.0 Å for Se, 0.9 Å for Pt and 1.4 Å for Ge", "hse06_gap_eV": 0.9, "r2scan_rvv10_gap_without_spin_orbit_coupling_eV": 0.67, "spin_orbit_coupling_included": true, "bare_ionisation_energy_eV": 5.9, "bare_electron_affinity_eV": 5.0}, "film": {"formula": "Ni3P", "space_group": "I-4", "lattice_lengths_A": [8.844, 8.844, 4.317], "face": "(100)", "cells_in_the_ending": 1, "outer_planes_before_relaxing": "Ni, NiP at 0.4 Å, Ni at 0.7 Å, NiP at 1.3 Å (the cut goes through a plane of Ni₂, and leaves it partly filled, with Ni)", "on_the_relaxed_bare_face": "each element's outermost atom lies at a depth of 0.0 Å for Ni and 0.2 Å for P", "note": "The lattice lengths are the unstrained crystal's, and the bare levels the strained film's.", "bare_work_function_eV": 4.84}, "fit": "2 cells of Ni₃P(100) on 2 of PtGeSe(010), with [010] along [101], in 72.6 Å² and 192 atoms; the film is strained by −1.3% and −3.7% in the plane and +3.7% along its normal", "values": {"electron_barrier_eV": 0.21, "hole_barrier_eV": 0.69, "work_of_separation_J_per_m2": 1.83, "shortest_distance_across_A": 2.19, "interface_dipole_eV": -0.37}, "standard_errors": {}, "definitions": {"electron_barrier_eV": "The substrate's conduction edge less the Fermi level.", "hole_barrier_eV": "The Fermi level less the substrate's valence edge.", "work_of_separation_J_per_m2": "The energy to part the interface into two relaxed slabs, with the film still strained.", "shortest_distance_across_A": "The shortest distance between an atom of the substrate and one of the film.", "interface_dipole_eV": "How far joining raises the film's levels against the substrate's, from where a common vacuum level puts them."}, "search": ["the learned potential PET-MAD, with D3's dispersion, relaxed 48 placings of 3 pairs of endings, and has a work of separation of 2.07 J/m² for this one", "PtGeSe ends, before relaxing and in one cell of its face, in Se₂, Pt₂ at 0.8 Å, Ge₂ at 1.5 Å, Ge₂ at 3.0 Å", "Ni₃P ends, before relaxing and in one cell of its face, in Ni, NiP at 0.4 Å, Ni at 0.7 Å, NiP at 1.3 Å (the cut goes through a plane of Ni₂, and leaves it partly filled, with Ni)"], "other_endings": ["in the same DFT with Ni₃P ending in Ni₂, NiP at 0.7 Å, NiP at 1.3 Å, Ni₂ at 1.9 Å (the cut goes through a plane of Ni₃, and leaves it partly filled, with Ni₂), which ranks 0.06 J/m² behind: electron barrier 0.11 eV, hole barrier 0.79 eV, dipole −0.36 eV and work of separation 1.77 J/m², with a bare work function of 4.75 eV for Ni₃P and Ni–Se nearest across (its joined cell's furthest atom, of Se, moved 1.15 Å; less sure, for charge in r²SCAN's own bands)", "in the same DFT with Ni₃P ending in NiP, Ni at 0.4 Å, Ni₂ at 0.8 Å, Ni at 1.2 Å, which ranks 0.20 J/m² behind: electron barrier 0.16 eV, hole barrier 0.74 eV, dipole −0.27 eV and work of separation 1.50 J/m², with a bare work function of 4.89 eV for Ni₃P and Ni–Se nearest across (its joined cell's furthest atom, of Se, moved 0.36 Å; less sure, for charge in r²SCAN's own bands)"], "bonding": "shortest distance across 2.19 Å (Ni–Se, the film's atom first); contacts within 1.17 times their covalent radii and 0.7 Å of both atoms' shortest: Ni–Se 9.6 per nm² at 2.19–2.57 Å, P–Pt 2.8 per nm² at 2.47–2.80 Å, Ni–Pt 2.8 per nm² at 2.77–2.78 Å", "structure": {"cell_A": [[6.01, 6.037, 0.0], [-6.01, 6.037, 0.0], [0.0, 0.0, 50.4]], "symbols": "Se Se Pt Pt Ge Ge Ge Ge Pt Pt Se Se Se Se Pt Pt Ge Ge Ge Ge Pt Pt Se Se Se Se Pt Pt Ge Ge Ge Ge Pt Pt Se Se Se Se Pt Pt Ge Ge Ge Ge Pt Pt Se Se Se Se Pt Pt Ge Ge Ge Ge Pt Pt Se Se Se Se Pt Pt Ge Ge Ge Ge Pt Pt Se Se Se Se Pt Pt Ge Ge Ge Ge Pt Pt Se Se Se Se Pt Pt Ge Ge Ge Ge Pt Pt Se Se Ni Ni P Ni Ni P Ni Ni Ni Ni P Ni Ni P Ni Ni Ni Ni P Ni Ni P Ni Ni Ni Ni P Ni Ni P Ni Ni Ni Ni P Ni Ni P Ni Ni Ni Ni P Ni Ni P Ni Ni Ni Ni P Ni Ni P Ni Ni Ni Ni P Ni Ni P Ni Ni Ni Ni P Ni Ni P Ni Ni Ni Ni P Ni Ni P Ni Ni Ni Ni P Ni Ni P Ni Ni Ni Ni P Ni Ni P Ni Ni", "substrate_atoms": 96, "positions_from_the_learned_potential_A": [[3.71, 5.34, 6.58], [0.71, 3.72, 6.57], [5.99, 6.03, 7.45], [2.98, 3.03, 7.45], [-3.73, 6.74, 7.99], [-0.72, 8.35, 7.99], [5.25, 5.31, 9.63], [2.25, 3.74, 9.63], [3.0, 6.0, 10.29], [-0.01, 3.06, 10.29], [0.68, 0.71, 11.03], [-2.32, 8.34, 11.03], [3.7, 5.33, 12.71], [0.69, 3.72, 12.71], [0.02, 0.05, 13.46], [-2.98, 9.0, 13.46], [-3.71, 6.75, 14.16], [-0.71, 8.34, 14.16], [-0.71, 11.36, 15.68], [2.3, 3.73, 15.68], [3.03, 5.98, 16.39], [0.02, 3.07, 16.39], [0.69, 0.7, 17.14], [-2.31, 8.35, 17.14], [3.7, 5.33, 18.8], [0.69, 3.72, 18.8], [0.02, 0.05, 19.55], [-2.98, 9.0, 19.55], [-3.71, 6.75, 20.25], [-0.71, 8.34, 20.25], [-0.71, 11.36, 21.78], [2.3, 3.73, 21.78], [3.03, 5.98, 22.48], [0.02, 3.07, 22.48], [0.69, 0.7, 23.23], [-2.31, 8.35, 23.23], [3.7, 5.34, 24.89], [0.68, 3.71, 24.9], [0.02, 0.04, 25.65], [-3.0, 9.02, 25.62], [-3.72, 6.76, 26.32], [-0.72, 8.33, 26.24], [-0.74, 11.31, 27.87], [2.19, 3.78, 27.83], [3.04, 5.94, 28.55], [-0.01, 3.05, 28.61], [-5.29, 6.69, 29.24], [-2.24, 8.51, 29.14], [-2.3, 5.34, 6.58], [0.71, 9.75, 6.57], [-0.02, 6.03, 7.45], [2.98, 9.07, 7.45], [2.28, 6.74, 7.99], [-0.72, 2.32, 7.99], [-0.76, 5.31, 9.63], [2.25, 9.78, 9.63], [-3.01, 6.0, 10.29], [-0.01, 9.1, 10.29], [0.68, 6.75, 11.03], [3.69, 8.34, 11.03], [-2.31, 5.33, 12.71], [0.69, 9.76, 12.71], [0.02, 6.09, 13.46], [3.03, 9.0, 13.46], [2.3, 6.75, 14.16], [-0.71, 2.3, 14.16], [-0.71, 5.32, 15.68], [-3.71, 3.73, 15.68], [-2.98, 5.98, 16.39], [0.02, 9.11, 16.39], [0.69, 6.74, 17.14], [3.7, 8.35, 17.14], [-2.31, 5.33, 18.8], [0.69, 9.76, 18.8], [0.02, 6.09, 19.55], [3.03, 9.0, 19.55], [2.3, 6.75, 20.25], [-0.71, 2.3, 20.25], [-0.71, 5.32, 21.78], [-3.71, 3.73, 21.78], [-2.98, 5.98, 22.48], [0.02, 9.11, 22.48], [0.69, 6.74, 23.23], [3.7, 8.35, 23.23], [-2.31, 5.34, 24.9], [0.72, 9.77, 24.89], [0.03, 6.07, 25.64], [3.04, 9.02, 25.67], [2.31, 6.76, 26.32], [-0.72, 2.28, 26.36], [-0.76, 5.27, 27.87], [-3.69, 3.72, 27.94], [-2.98, 5.99, 28.58], [0.05, 9.09, 28.45], [0.74, 6.69, 29.18], [3.67, 8.33, 29.46], [0.67, 5.64, 43.83], [-1.68, 4.92, 43.5], [-0.97, 7.07, 43.52], [0.15, 9.99, 43.16], [0.93, 7.67, 42.65], [-2.02, 2.91, 42.88], [0.09, 3.71, 42.39], [-3.62, 4.36, 42.04], [1.81, 5.54, 41.69], [-0.68, 5.95, 41.51], [0.79, 9.14, 41.12], [2.8, 8.12, 41.01], [-1.54, 3.72, 40.5], [-2.56, 5.71, 40.45], [0.55, 7.24, 39.99], [0.88, 4.68, 39.7], [-3.93, 4.14, 39.58], [2.71, 6.47, 39.19], [3.43, 8.57, 38.83], [-1.17, 5.57, 38.75], [-3.58, 6.15, 38.21], [-0.53, 7.61, 38.15], [1.53, 8.33, 37.75], [0.89, 5.97, 37.4], [-2.72, 4.09, 37.23], [0.76, 10.49, 36.94], [-0.73, 4.6, 36.6], [-1.73, 6.59, 36.51], [-0.09, 8.28, 35.89], [1.91, 7.27, 35.79], [-3.97, 5.76, 35.45], [2.43, 9.26, 35.15], [0.53, 5.64, 35.01], [-1.83, 4.93, 34.67], [-1.08, 7.03, 34.27], [0.43, 10.15, 34.21], [0.96, 7.7, 33.68], [-2.05, 3.08, 33.51], [0.06, 3.74, 33.25], [-3.59, 4.49, 32.61], [1.78, 5.59, 32.7], [-0.9, 5.78, 32.44], [0.81, 9.19, 32.01], [2.8, 8.03, 31.87], [-1.44, 3.57, 31.28], [-2.51, 5.47, 30.94], [0.44, 7.26, 31.29], [0.78, 4.73, 30.63], [-2.33, 8.66, 43.83], [1.32, 1.91, 43.5], [2.03, 4.05, 43.52], [3.16, 6.97, 43.16], [3.93, 4.65, 42.65], [-5.03, 5.93, 42.88], [-2.91, 6.73, 42.39], [-0.61, 1.34, 42.04], [-1.2, 8.56, 41.69], [2.32, 2.93, 41.51], [3.79, 6.12, 41.12], [-0.21, 11.14, 41.01], [-4.54, 6.74, 40.5], [0.44, 2.69, 40.45], [3.56, 4.22, 39.99], [-2.13, 7.69, 39.7], [-0.92, 1.12, 39.58], [-0.3, 9.49, 39.19], [0.42, 11.58, 38.83], [1.84, 2.55, 38.75], [-0.58, 3.13, 38.21], [2.47, 4.59, 38.15], [4.54, 5.31, 37.75], [-2.12, 8.98, 37.4], [0.28, 1.07, 37.23], [3.76, 7.47, 36.94], [-3.73, 7.62, 36.6], [1.27, 3.58, 36.51], [2.91, 5.28, 35.92], [-1.09, 10.28, 35.79], [-0.97, 2.73, 35.45], [5.41, 6.25, 35.15], [-2.46, 8.66, 35.02], [1.18, 1.94, 34.66], [1.92, 4.06, 34.33], [3.36, 7.11, 34.18], [3.94, 4.72, 33.7], [-5.08, 6.12, 33.53], [-3.0, 6.82, 33.32], [-0.69, 1.42, 32.65], [-1.14, 8.7, 32.83], [2.4, 3.02, 32.5], [3.74, 6.02, 31.9], [-0.26, 11.07, 31.96], [-4.54, 6.72, 31.44], [0.63, 2.75, 31.35], [3.54, 4.26, 30.73], [-2.18, 7.54, 31.12]], "relaxed_positions_A": [[3.71, 5.34, 6.58], [0.71, 3.72, 6.57], [5.99, 6.03, 7.45], [2.98, 3.03, 7.45], [-3.73, 6.74, 7.99], [-0.72, 8.35, 7.99], [5.25, 5.31, 9.63], [2.25, 3.74, 9.63], [3.0, 6.0, 10.29], [-0.01, 3.06, 10.29], [0.68, 0.71, 11.03], [-2.32, 8.34, 11.03], [3.7, 5.33, 12.71], [0.69, 3.72, 12.71], [0.02, 0.05, 13.46], [-2.98, 9.0, 13.46], [-3.71, 6.75, 14.16], [-0.71, 8.34, 14.16], [-0.71, 11.36, 15.68], [2.3, 3.73, 15.68], [3.03, 5.98, 16.39], [0.02, 3.07, 16.39], [0.69, 0.7, 17.14], [-2.31, 8.35, 17.14], [3.7, 5.33, 18.8], [0.69, 3.72, 18.8], [0.02, 0.05, 19.55], [-2.98, 9.0, 19.55], [-3.71, 6.75, 20.25], [-0.71, 8.34, 20.25], [-0.71, 11.36, 21.78], [2.3, 3.73, 21.78], [3.03, 5.98, 22.48], [0.02, 3.07, 22.48], [0.69, 0.7, 23.23], [-2.31, 8.35, 23.23], [3.7, 5.34, 24.89], [0.67, 3.7, 24.9], [0.02, 0.04, 25.65], [-3.01, 9.01, 25.62], [-3.72, 6.75, 26.34], [-0.73, 8.31, 26.25], [-0.72, 11.32, 27.87], [2.21, 3.75, 27.84], [3.04, 5.92, 28.56], [0.01, 3.04, 28.62], [-5.28, 6.68, 29.25], [-2.22, 8.48, 29.14], [-2.3, 5.34, 6.58], [0.71, 9.75, 6.57], [-0.02, 6.03, 7.45], [2.98, 9.07, 7.45], [2.28, 6.74, 7.99], [-0.72, 2.32, 7.99], [-0.76, 5.31, 9.63], [2.25, 9.78, 9.63], [-3.01, 6.0, 10.29], [-0.01, 9.1, 10.29], [0.68, 6.75, 11.03], [3.69, 8.34, 11.03], [-2.31, 5.33, 12.71], [0.69, 9.76, 12.71], [0.02, 6.09, 13.46], [3.03, 9.0, 13.46], [2.3, 6.75, 14.16], [-0.71, 2.3, 14.16], [-0.71, 5.32, 15.68], [-3.71, 3.73, 15.68], [-2.98, 5.98, 16.39], [0.02, 9.11, 16.39], [0.69, 6.74, 17.14], [3.7, 8.35, 17.14], [-2.31, 5.33, 18.8], [0.69, 9.76, 18.8], [0.02, 6.09, 19.55], [3.03, 9.0, 19.55], [2.3, 6.75, 20.25], [-0.71, 2.3, 20.25], [-0.71, 5.32, 21.78], [-3.71, 3.73, 21.78], [-2.98, 5.98, 22.48], [0.02, 9.11, 22.48], [0.69, 6.74, 23.23], [3.7, 8.35, 23.23], [-2.32, 5.33, 24.89], [0.7, 9.76, 24.89], [0.02, 6.06, 25.64], [3.04, 9.0, 25.67], [2.3, 6.75, 26.33], [-0.72, 2.28, 26.38], [-0.74, 5.26, 27.87], [-3.68, 3.7, 27.94], [-2.96, 5.96, 28.59], [0.05, 9.09, 28.46], [0.76, 6.69, 29.18], [3.69, 8.31, 29.47], [0.67, 5.66, 43.86], [-1.68, 4.94, 43.54], [-0.97, 7.08, 43.56], [0.16, 10.0, 43.2], [0.93, 7.68, 42.68], [-2.02, 2.92, 42.92], [0.09, 3.72, 42.42], [-3.61, 4.38, 42.08], [1.81, 5.56, 41.73], [-0.68, 5.96, 41.55], [0.79, 9.15, 41.15], [2.8, 8.14, 41.05], [-1.53, 3.73, 40.53], [-2.56, 5.72, 40.48], [0.55, 7.26, 40.03], [0.88, 4.69, 39.73], [-3.93, 4.16, 39.61], [2.71, 6.48, 39.23], [3.43, 8.58, 38.86], [-1.16, 5.58, 38.79], [-3.58, 6.16, 38.24], [-0.53, 7.62, 38.18], [1.53, 8.34, 37.78], [0.89, 5.98, 37.43], [-2.72, 4.1, 37.27], [0.76, 10.5, 36.98], [-0.73, 4.61, 36.64], [-1.73, 6.61, 36.54], [-0.08, 8.29, 35.91], [1.92, 7.29, 35.82], [-3.98, 5.77, 35.47], [2.42, 9.27, 35.16], [0.52, 5.65, 35.03], [-1.84, 4.95, 34.68], [-1.08, 7.04, 34.3], [0.42, 10.17, 34.2], [0.95, 7.7, 33.68], [-2.05, 3.09, 33.52], [0.07, 3.75, 33.26], [-3.6, 4.52, 32.63], [1.78, 5.6, 32.71], [-0.88, 5.8, 32.46], [0.82, 9.2, 32.01], [2.8, 8.01, 31.87], [-1.45, 3.58, 31.32], [-2.51, 5.46, 30.96], [0.43, 7.29, 31.28], [0.79, 4.75, 30.65], [-2.33, 8.68, 43.86], [1.33, 1.92, 43.54], [2.04, 4.07, 43.56], [3.16, 6.98, 43.2], [3.93, 4.67, 42.68], [-5.02, 5.94, 42.92], [-2.91, 6.74, 42.42], [-0.61, 1.36, 42.08], [-1.2, 8.57, 41.73], [2.32, 2.94, 41.55], [3.8, 6.13, 41.15], [-0.21, 11.15, 41.05], [-4.54, 6.75, 40.53], [0.45, 2.7, 40.48], [3.56, 4.24, 40.03], [-2.13, 7.71, 39.73], [-0.92, 1.14, 39.61], [-0.29, 9.5, 39.23], [0.42, 11.6, 38.86], [1.84, 2.56, 38.79], [-0.58, 3.14, 38.24], [2.47, 4.6, 38.18], [4.54, 5.32, 37.78], [-2.12, 9.0, 37.43], [0.29, 1.08, 37.27], [3.77, 7.48, 36.98], [-3.73, 7.63, 36.64], [1.28, 3.59, 36.54], [2.92, 5.29, 35.93], [-1.08, 10.3, 35.82], [-0.98, 2.75, 35.47], [5.41, 6.27, 35.17], [-2.45, 8.68, 35.04], [1.19, 1.96, 34.69], [1.92, 4.07, 34.34], [3.36, 7.13, 34.18], [3.94, 4.73, 33.71], [-5.09, 6.15, 33.54], [-2.99, 6.83, 33.32], [-0.7, 1.43, 32.66], [-1.14, 8.7, 32.83], [2.42, 3.04, 32.49], [3.75, 6.02, 31.91], [-0.24, 11.09, 31.96], [-4.53, 6.75, 31.44], [0.64, 2.77, 31.33], [3.59, 4.26, 30.72], [-2.16, 7.53, 31.12]], "largest_force_eV_per_A": 0.018}, "run_times": ["structure search with the learned potential PET-MAD and D3 (192 atoms): 467 s on 16 vCPUs (AMD EPYC).", "r²SCAN+rVV10 potentials and edges of a bulk crystal in our DFT code (12 atoms): 9 s on 16 vCPUs (AMD EPYC).", "HSE06 band edges of a bulk crystal in our DFT code (12 atoms): 22 s on 16 vCPUs (AMD EPYC).", "r²SCAN+rVV10 relaxation of a slab in our DFT code, 7 runs (96 to 192 atoms): 117 to 1,188 s each on 16 vCPUs (AMD EPYC, Intel Xeon).", "r²SCAN+rVV10 single point of a slab in our DFT code, 3 runs (192 atoms): 364 to 504 s each on 60 vCPUs (AMD EPYC, Intel Xeon).", "r²SCAN+rVV10 single point of a slab in our DFT code, 4 runs (96 atoms): 134 to 250 s each on 16 vCPUs (AMD EPYC, Intel Xeon)."]}